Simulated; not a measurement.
{"material": "P6₃/mmc V₂AlC(0001) on Fm-3m HgF₂(111)", "family": "metals on semiconductors and insulators", "design": {"substrate": "HgF2", "film": "V2AlC", "fit": 1}, "method": "One abrupt interface between two stoichiometric slabs in vacuum, at 0 K, with the film strained to the substrate. Indices are on the axes of each space group's standard setting. Each crystal was relaxed beforehand in r²SCAN+rVV10 in VASP. The learned potential PET-MAD ranked its faces and endings, and with D3 chose the arrangement, and but for magnetic metals and some other magnets set the film's thinning and inner displacements and each slab's far face, which DFT holds as they are. r²SCAN+rVV10 in our DFT code (PAW, 480 eV, dipole correction) relaxed up to 6 Å on each side of the interface, and the same atoms of each slab alone, for up to three pairs of endings. The values are those of the pair with the highest work of separation less the cost of its two cuts, which is the potential's less what the bare slabs gain in DFT. Band edges are those of the unstrained bulk crystals in HSE06, plus any spin–orbit shift from r²SCAN in VASP, lined up by the atoms' potentials in each slab's middle, and followed to the interface along any field there.", "check_against_measurements": {"summary": "The barriers were compared with published measurements on 249 pairs, whatever face was measured and with a pair's two barriers related by its measured gap, and were 0.45 eV off for electrons and 0.53 for holes (root mean square), with the largest misses on wide gaps. Their differences between two substrates under one metal beat predicting none, though for electrons only narrowly without the gaps of over 5 eV, but those between two metals on one substrate didn't: they were 0.44 eV off against 0.38, though 70% of those measured at 0.2 eV or more had the right sign. The works were compared with those of 62 pairs, mostly from liquid drops on ceramics or glass and then raised by 28% (the median by which the solid metals' calculated surface energies exceed their liquids' measured surface tensions), and were 0.76 J/m² too high on average, most of all on nitrides, SiC and diamond, and their differences were worse than predicting none (1.04 against 0.54 J/m²). The dipole is unchecked. Where two metals' barriers were calculated to differ by 0.65 eV or more, the measured difference was typically a third of that, so a ranking of metals is the calculation's, and may not hold in real contacts. The 25 electron barriers that were calculated at 0.6 eV or less, with 1.5 eV or more for holes, were 0.5 eV too low on average. About a fifth of the library was added after this comparison: most of its magnets, ordered alloys and semimetals, every crystal of over 24 atoms, and those with Pr, Nd or a noble gas. Eleven electron barriers with those metals, seven of them Cr's, were then 0.77 eV off, or 0.43 without Cr on BN, which was 2.2 eV too low. Three more were stopped unfinished.", "properties": {"electron barrier": {"bar": "missed, with an error in a change of substrate of 0.63 eV, against a bar of 0.40 and 1.31 for predicting no change", "least_change_taken_as_resolved": "0.65 eV"}, "hole barrier": {"bar": "missed, with an error in a change of substrate of 0.80 eV, against a bar of 0.40 and 1.71 for predicting no change", "least_change_taken_as_resolved": "0.8 eV"}}, "failed": {"a barrier's change between two metals on one substrate": "an error of 0.44 eV, against a bar of 0.40 and 0.38 for predicting no change", "work of separation": "an error in a change of 1.04 J/m², against a bar of 0.45 and 0.54 for predicting no change"}}, "known_limit": "Against measurements of liquid metals on crystals with a gap, this method's works of separation did worse than predicting no change. They are those of ideal, clean faces, and can be many times the measured ones, above all on diamond, SiC and nitrides. Our DFT code often warns that a k-mesh, which is shifted off Γ, lacks the crystal's symmetry. For 107 bulk crystals with that warning, the HSE06 gaps were within 0.1 eV of VASP's. Its effect on the slabs is untested.", "warnings": ["Nothing tests how far the two crystals would react in time, or whether this interface could be grown. Other faces, endings or oxygen contents can give very different values."], "caution": "Some of these results are doubtful; see the notes after them.", "substrate": {"formula": "HgF2", "space_group": "Fm-3m", "lattice_lengths_A": [5.54, 5.54, 5.54], "face": "(111)", "cells_in_the_ending": 1, "outer_planes_before_relaxing": "F, Hg at 0.8 Å, F at 1.6 Å", "on_the_relaxed_bare_face": "each element's outermost atom lies at a depth of 0.0 Å for F and 0.8 Å for Hg", "hse06_gap_eV": 2.48, "r2scan_rvv10_gap_without_spin_orbit_coupling_eV": 1.44, "spin_orbit_coupling_included": true, "bare_ionisation_energy_eV": 8.84, "bare_electron_affinity_eV": 6.35}, "film": {"formula": "V2AlC", "space_group": "P6_3/mmc", "lattice_lengths_A": [2.88, 2.88, 13.097], "face": "(0001)", "cells_in_the_ending": 1, "outer_planes_before_relaxing": "V, C at 1.1 Å, V at 2.3 Å", "on_the_relaxed_bare_face": "each element's outermost atom lies at a depth of 0.0 Å for V, 1.0 Å for C and 4.3 Å for Al", "note": "The lattice lengths are the unstrained crystal's, and the bare levels the strained film's.", "bare_work_function_eV": 4.82}, "fit": "7 cells of V₂AlC(0001) on 4 of HgF₂(111), with [41-50] along [10-1], in 53.2 Å² and 140 atoms; the film is strained by +2.8% and +2.8% in the plane and −1.8% along its normal", "values": {"electron_barrier_eV": -0.24, "hole_barrier_eV": 2.73, "work_of_separation_J_per_m2": 4.46, "shortest_distance_across_A": 2.06, "interface_dipole_eV": -1.3}, "standard_errors": {"electron_barrier_eV": 0.24, "hole_barrier_eV": 0.24, "interface_dipole_eV": 0.24}, "definitions": {"electron_barrier_eV": "The substrate's conduction edge less the Fermi level.", "hole_barrier_eV": "The Fermi level less the substrate's valence edge.", "work_of_separation_J_per_m2": "The energy to part the interface into two relaxed slabs, with the film still strained.", "shortest_distance_across_A": "The shortest distance between an atom of the substrate and one of the film.", "interface_dipole_eV": "How far joining raises the film's levels against the substrate's, from where a common vacuum level puts them.", "standard_errors": "Rough allowances for tied endings, a field in a slab, charge in r²SCAN's bands or a semimetal's gap on the k-mesh. They aren't statistical, and leave out the method's own error."}, "search": ["the learned potential PET-MAD, with D3's dispersion, relaxed 32 placings of 2 pairs of endings, and has a work of separation of 5.08 J/m² for this one", "HgF₂ ends, before relaxing and in one cell of its face, in F, Hg at 0.8 Å, F at 1.6 Å", "V₂AlC ends, before relaxing and in one cell of its face, in V, C at 1.1 Å, V at 2.3 Å"], "other_endings": [], "bonding": "shortest distance across 2.06 Å (V–F, the film's atom first); contacts within 1.17 times their covalent radii and 0.7 Å of both atoms' shortest: V–F 22.6 per nm² at 2.06–2.17 Å, V–Hg 1.9 per nm² at 2.84 Å", "structure": {"cell_A": [[7.835, 0.0, 0.0], [-3.917, 6.785, 0.0], [0.0, 0.0, 48.0]], "symbols": "F Hg F F Hg F F Hg F F Hg F F Hg F F Hg F F Hg F F Hg F F Hg F F Hg F F Hg F F Hg F F Hg F F Hg F F Hg F F Hg F F Hg F F Hg F F Hg F F Hg F F Hg F F Hg F F Hg F F Hg F F Hg F F Hg F F Hg F F Hg F Al V C V Al V C V Al V C V Al V C V Al V C V Al V C V Al V C V Al V C V Al V C V Al V C V Al V C V Al V C V Al V C V Al V C V", "substrate_atoms": 84, "positions_from_the_learned_potential_A": [[-0.0, 2.27, 7.34], [-0.0, 0.01, 8.1], [1.96, 1.14, 8.9], [7.83, 0.0, 10.54], [1.96, 1.13, 11.31], [-0.0, 2.26, 12.11], [1.96, 1.13, 13.71], [0.0, 2.26, 14.51], [0.0, 0.0, 15.31], [0.0, 2.26, 16.91], [0.0, 0.0, 17.71], [1.96, 1.13, 18.51], [0.0, 0.0, 20.11], [1.96, 1.13, 20.91], [0.0, 2.26, 21.71], [2.09, 1.4, 23.39], [0.1, 2.26, 24.14], [-3.85, 6.73, 24.22], [0.83, 1.23, 26.41], [4.05, 5.48, 26.37], [-2.84, 6.66, 28.73], [-1.96, 5.66, 7.34], [-1.96, 3.4, 8.1], [-0.0, 4.53, 8.9], [5.87, 3.39, 10.54], [-0.0, 4.52, 11.31], [-1.96, 5.65, 12.11], [0.0, 4.52, 13.71], [-1.96, 5.65, 14.51], [-1.96, 3.39, 15.31], [-1.96, 5.65, 16.91], [-1.96, 3.39, 17.71], [0.0, 4.52, 18.51], [-1.96, 3.39, 20.11], [0.0, 4.52, 20.91], [-1.96, 5.65, 21.71], [-0.13, 4.52, 23.37], [-1.78, 5.9, 24.02], [6.2, 2.48, 25.54], [-1.79, 5.08, 26.32], [6.67, 1.91, 27.61], [-0.59, 4.8, 28.73], [3.92, 2.27, 7.34], [3.91, 0.01, 8.1], [5.87, 1.14, 8.9], [3.91, 0.0, 10.54], [5.88, 1.13, 11.31], [3.92, 2.26, 12.11], [5.88, 1.13, 13.71], [3.92, 2.26, 14.51], [3.92, 0.0, 15.31], [3.92, 2.26, 16.91], [3.92, 0.0, 17.71], [5.88, 1.13, 18.51], [3.92, 0.0, 20.11], [5.88, 1.13, 20.91], [3.92, 2.26, 21.71], [5.76, 1.01, 23.3], [4.13, 2.27, 24.16], [3.81, 0.25, 25.33], [3.66, 2.99, 26.41], [3.86, 0.74, 27.53], [2.28, 5.72, 28.78], [1.96, 5.66, 7.34], [1.96, 3.4, 8.1], [3.91, 4.53, 8.9], [1.96, 3.39, 10.54], [3.92, 4.52, 11.31], [1.96, 5.65, 12.11], [3.92, 4.52, 13.71], [1.96, 5.65, 14.51], [1.96, 3.39, 15.31], [1.96, 5.65, 16.91], [1.96, 3.39, 17.71], [3.92, 4.52, 18.51], [1.96, 3.39, 20.11], [3.92, 4.52, 20.91], [1.96, 5.65, 21.71], [3.86, 4.36, 23.6], [1.84, 5.63, 24.07], [1.27, 3.92, 25.56], [2.21, 6.43, 26.42], [1.68, 2.99, 27.62], [4.48, 3.9, 28.74], [-2.8, 6.74, 40.66], [7.27, 0.27, 38.48], [0.55, 1.56, 37.39], [-2.8, 6.73, 36.3], [7.27, 0.27, 34.17], [-2.81, 6.73, 32.05], [0.57, 1.57, 30.96], [7.26, 0.29, 29.92], [2.23, 5.77, 40.66], [0.56, 6.08, 38.48], [5.59, 0.59, 37.39], [2.23, 5.76, 36.3], [0.55, 6.08, 34.17], [2.23, 5.76, 32.04], [5.58, 0.6, 30.96], [0.54, 6.1, 29.89], [4.47, 3.83, 40.66], [2.79, 4.15, 38.48], [3.91, 5.44, 37.39], [4.47, 3.82, 36.3], [2.79, 4.15, 34.17], [4.47, 3.82, 32.04], [3.9, 5.44, 31.01], [2.78, 4.12, 29.93], [-0.56, 4.8, 40.66], [-2.24, 5.12, 38.48], [-1.13, 6.41, 37.39], [-0.57, 4.79, 36.3], [-2.24, 5.11, 34.17], [-0.57, 4.8, 32.04], [-1.12, 6.44, 30.99], [-2.22, 5.11, 29.97], [1.67, 2.86, 40.66], [-0.0, 3.18, 38.48], [1.11, 4.47, 37.39], [1.67, 2.85, 36.3], [-0.01, 3.18, 34.17], [1.68, 2.86, 32.03], [1.1, 4.47, 30.98], [0.0, 3.19, 29.87], [3.91, 0.92, 40.66], [2.23, 1.24, 38.48], [3.35, 2.53, 37.39], [3.91, 0.91, 36.3], [2.23, 1.24, 34.17], [3.92, 0.92, 32.03], [3.36, 2.51, 30.97], [2.23, 1.24, 29.87], [6.71, 1.89, 40.66], [5.03, 2.21, 38.48], [-1.69, 3.5, 37.39], [6.71, 1.88, 36.3], [5.03, 2.21, 34.17], [6.72, 1.88, 32.02], [-1.68, 3.47, 30.98], [5.02, 2.2, 29.86]], "relaxed_positions_A": [[-0.0, 2.27, 7.34], [-0.0, 0.01, 8.1], [1.96, 1.14, 8.9], [7.83, 0.0, 10.54], [1.96, 1.13, 11.31], [0.0, 2.26, 12.11], [1.96, 1.13, 13.71], [0.0, 2.26, 14.51], [0.0, 0.0, 15.31], [0.0, 2.26, 16.91], [0.0, 0.0, 17.71], [1.96, 1.13, 18.51], [0.0, 0.0, 20.11], [1.96, 1.13, 20.91], [0.0, 2.26, 21.71], [2.08, 1.38, 23.36], [0.11, 2.24, 24.13], [-3.88, 6.7, 24.22], [0.85, 1.24, 26.33], [4.0, 5.5, 26.39], [-2.84, 6.65, 28.71], [-1.96, 5.66, 7.34], [-1.96, 3.4, 8.1], [-0.0, 4.53, 8.9], [5.87, 3.39, 10.54], [-0.0, 4.52, 11.31], [-1.96, 5.65, 12.11], [0.0, 4.52, 13.71], [-1.96, 5.65, 14.51], [-1.96, 3.39, 15.31], [-1.96, 5.65, 16.91], [-1.96, 3.39, 17.71], [0.0, 4.52, 18.51], [-1.96, 3.39, 20.11], [0.0, 4.52, 20.91], [-1.96, 5.65, 21.71], [-0.14, 4.5, 23.35], [-1.81, 5.86, 24.01], [6.22, 2.55, 25.51], [-1.82, 5.13, 26.33], [6.66, 1.93, 27.59], [-0.6, 4.82, 28.72], [3.92, 2.27, 7.34], [3.91, 0.01, 8.1], [5.87, 1.14, 8.9], [3.91, 0.0, 10.54], [5.88, 1.13, 11.31], [3.92, 2.26, 12.11], [5.88, 1.13, 13.71], [3.92, 2.26, 14.51], [3.92, 0.0, 15.31], [3.92, 2.26, 16.91], [3.92, 0.0, 17.71], [5.88, 1.13, 18.51], [3.92, 0.0, 20.11], [5.88, 1.13, 20.91], [3.92, 2.26, 21.71], [5.77, 1.03, 23.27], [4.11, 2.28, 24.15], [3.79, 0.22, 25.24], [3.69, 3.01, 26.34], [3.86, 0.71, 27.48], [2.31, 5.75, 28.74], [1.96, 5.66, 7.34], [1.96, 3.4, 8.1], [3.91, 4.53, 8.9], [1.96, 3.39, 10.54], [3.92, 4.52, 11.31], [1.96, 5.65, 12.11], [3.92, 4.52, 13.71], [1.96, 5.65, 14.51], [1.96, 3.39, 15.31], [1.96, 5.65, 16.91], [1.96, 3.39, 17.71], [3.92, 4.52, 18.51], [1.96, 3.39, 20.11], [3.92, 4.52, 20.91], [1.96, 5.65, 21.71], [3.92, 4.36, 23.51], [1.82, 5.63, 24.05], [1.32, 3.94, 25.51], [2.18, 6.49, 26.37], [1.69, 2.99, 27.61], [4.48, 3.92, 28.72], [-2.8, 6.74, 40.67], [7.27, 0.27, 38.49], [0.55, 1.56, 37.4], [-2.8, 6.73, 36.31], [7.27, 0.27, 34.18], [-2.8, 6.73, 32.03], [0.59, 1.57, 30.96], [7.27, 0.3, 29.93], [2.23, 5.77, 40.67], [0.56, 6.09, 38.49], [5.59, 0.59, 37.4], [2.23, 5.76, 36.31], [0.55, 6.09, 34.18], [2.23, 5.77, 32.02], [5.59, 0.6, 30.98], [0.54, 6.12, 29.9], [4.47, 3.83, 40.67], [2.79, 4.15, 38.49], [3.91, 5.44, 37.4], [4.47, 3.82, 36.31], [2.79, 4.15, 34.18], [4.47, 3.83, 32.03], [3.89, 5.45, 30.99], [2.78, 4.13, 29.94], [-0.56, 4.8, 40.67], [-2.24, 5.12, 38.49], [-1.13, 6.41, 37.4], [-0.57, 4.79, 36.31], [-2.24, 5.12, 34.18], [-0.57, 4.79, 32.02], [-1.12, 6.45, 30.98], [-2.23, 5.11, 29.97], [1.67, 2.86, 40.67], [-0.0, 3.18, 38.49], [1.11, 4.47, 37.4], [1.67, 2.86, 36.31], [-0.01, 3.18, 34.18], [1.68, 2.86, 32.01], [1.09, 4.48, 30.95], [-0.01, 3.17, 29.89], [3.91, 0.93, 40.67], [2.23, 1.24, 38.49], [3.35, 2.53, 37.4], [3.91, 0.92, 36.31], [2.23, 1.24, 34.18], [3.93, 0.92, 32.03], [3.37, 2.51, 30.98], [2.25, 1.25, 29.91], [6.71, 1.9, 40.67], [5.03, 2.21, 38.49], [-1.69, 3.5, 37.4], [6.71, 1.89, 36.31], [5.03, 2.21, 34.18], [6.72, 1.88, 32.01], [-1.7, 3.44, 30.95], [5.0, 2.18, 29.88]], "largest_force_eV_per_A": 0.06}, "notes_on_the_results": {"warnings": ["The Fermi level has reached r²SCAN's own conduction band, whose carriers hold it back, so the barriers are less sure. The edges are read just behind the relaxed atoms.", "A negative barrier's size isn't reliable, since the edges were corrected after the charge had settled, and the k-mesh misses the band's extremum. It means that there is little or no barrier, and that the other is about the gap.", "The joined cell has rearranged, moving an atom of F in HgF₂ by 2.3 Å, and another search could end elsewhere.", "The crystals have begun to react or mix, and the values include that. These atoms have lost at least half of their shortest bonds to their own crystal, and are bonded to the other: 3 F of HgF₂ (from Hg to V) and 1 Hg of HgF₂ (from F to V)."]}, "run_times": ["structure search with the learned potential PET-MAD and D3 (140 atoms): 627 s on 16 vCPUs (AMD EPYC).", "r²SCAN+rVV10 potentials and edges of a bulk crystal in our DFT code (3 atoms): 5 s on 16 vCPUs (AMD EPYC).", "HSE06 band edges of a bulk crystal in our DFT code (3 atoms): 7 s on 16 vCPUs (AMD EPYC).", "r²SCAN+rVV10 relaxation of a slab in our DFT code, 3 runs (56 to 140 atoms): 49 to 895 s each on 16 vCPUs (Intel Xeon).", "r²SCAN+rVV10 single point of a slab in our DFT code (140 atoms): 531 s on 60 vCPUs (Intel Xeon).", "r²SCAN+rVV10 single point of a slab in our DFT code, 2 runs (56 to 84 atoms): 32 to 169 s each on 16 vCPUs (Intel Xeon)."]}